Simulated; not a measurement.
{"series": "Adsorption of the fluorocarbons on amorphous Si₃N₄ with 4.3 NH₂ and 4.3 NH per nm²", "what_changes": "the carbon frame", "about": "These values are gathered from the members' own records, and the series may have further members that aren't given here. A pair of members is compared in the methods that have both. The methods disagree on it if two put it in opposite orders, each by more than any stated margin, and it's otherwise too close to tell if one is within that margin. Signs are counted likewise. A percentage is null where the mean size is within the margin. Agreement between methods doesn't show that they're right.", "quantities": [{"quantity": "adsorption energy, in eV", "methods_and_checks": ["Plane-wave PAW DFT, with one adsorbate in a periodic slab's cell. A learned potential proposed the poses, r²SCAN+rVV10 relaxed the best, and the other functionals took its lowest structure, which they relaxed again on metals and left as it was elsewhere, so another form may be lower in them. Each value is for the lowest structure found in which the adsorbate stays whole, counted from the clean slab and the free adsorbate, and is negative for binding. A member that reacted in every start, or in effect in its lowest structure, is missing. Reactions weren't searched for and no barrier was calculated, so a member with no remark on a lower product may be only metastable too. Members can also differ in their cell, as each one's coverage shows, and unlike surfaces in their slab's thickness and in how fully they're ended."], "members": [{"member": "CF4", "note": "0.9 per nm²; no bond to the surface, reaching below the outermost atoms; counted from a metastable form of the clean slab; its class is unchecked against measurements", "r²SCAN+rVV10": -0.31, "rev-vdW-DF2": -0.19, "RPBE-D3": -0.18, "HSE06-D3": -0.21, "ωB97M-V": -0.29}, {"member": "C4F6", "note": "0.9 per nm²; no bond to the surface; counted from a metastable form of the clean slab; the search also met a lower product of a reaction, at -2.63 eV in r²SCAN+rVV10; its class is unchecked against measurements", "r²SCAN+rVV10": -0.58, "rev-vdW-DF2": -0.44, "RPBE-D3": -0.41, "HSE06-D3": -0.5, "ωB97M-V": -0.59}, {"member": "C4F8", "note": "0.9 per nm²; no bond to the surface, reaching below the outermost atoms; counted from a metastable form of the clean slab; its class is unchecked against measurements", "r²SCAN+rVV10": -0.55, "rev-vdW-DF2": -0.38, "RPBE-D3": -0.33, "HSE06-D3": -0.37, "ωB97M-V": -0.57}], "agreement": {"margin": 0.05, "all methods": {"on_each_member's_sign": {"agree": 3, "disagree": 0}, "on_each_pair's_order": {"agree": 2, "disagree": 0, "too_close_to_tell": 1}}, "rev-vdW-DF2 against r²SCAN+rVV10": {"on_each_member's_sign": {"agree": 3, "disagree": 0}, "on_each_pair's_order": {"agree": 2, "disagree": 0, "too_close_to_tell": 1}, "mean_difference": 0.143, "mean_absolute_difference_as_percent_of_the_mean_size": 29.9, "mean_absolute_difference_in_changes_between_members_as_percent_of_their_mean_size": 18.5}, "RPBE-D3 against r²SCAN+rVV10": {"on_each_member's_sign": {"agree": 3, "disagree": 0}, "on_each_pair's_order": {"agree": 2, "disagree": 0, "too_close_to_tell": 1}, "mean_difference": 0.173, "mean_absolute_difference_as_percent_of_the_mean_size": 36.1, "mean_absolute_difference_in_changes_between_members_as_percent_of_their_mean_size": 33.3}, "HSE06-D3 against r²SCAN+rVV10": {"on_each_member's_sign": {"agree": 3, "disagree": 0}, "on_each_pair's_order": {"agree": 2, "disagree": 0, "too_close_to_tell": 1}, "mean_difference": 0.12, "mean_absolute_difference_as_percent_of_the_mean_size": 25.0, "mean_absolute_difference_in_changes_between_members_as_percent_of_their_mean_size": 37.0}, "ωB97M-V against r²SCAN+rVV10": {"on_each_member's_sign": {"agree": 3, "disagree": 0}, "on_each_pair's_order": {"agree": 2, "disagree": 0, "too_close_to_tell": 1}, "mean_difference": -0.00333, "mean_absolute_difference_as_percent_of_the_mean_size": 3.5, "mean_absolute_difference_in_changes_between_members_as_percent_of_their_mean_size": 14.8}}}]}